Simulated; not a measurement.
{"material": "Im-3m Mo(100) on P4₂/mmc PtS(101)", "family": "metals on semiconductors and insulators", "design": {"substrate": "PtS", "film": "Mo", "fit": 1}, "method": "One abrupt interface between two stoichiometric slabs in vacuum, at 0 K, with the film strained to the substrate. Indices are on the axes of each space group's standard setting. Each crystal was relaxed beforehand in r²SCAN+rVV10 in VASP. The learned potential PET-MAD ranked its faces and endings, and with D3 chose the arrangement, and but for magnetic metals and some other magnets set the film's thinning and inner displacements and each slab's far face, which DFT holds as they are. r²SCAN+rVV10 in our DFT code (PAW, 480 eV, dipole correction) relaxed up to 6 Å on each side of the interface, and the same atoms of each slab alone, for up to three pairs of endings. The values are those of the pair with the highest work of separation less the cost of its two cuts, which is the potential's less what the bare slabs gain in DFT. Band edges are those of the unstrained bulk crystals in HSE06, plus any spin–orbit shift from r²SCAN in VASP, lined up by the atoms' potentials in each slab's middle, and followed to the interface along any field there.", "check_against_measurements": {"summary": "The barriers were compared with published measurements on 249 pairs, whatever face was measured and with a pair's two barriers related by its measured gap, and were 0.45 eV off for electrons and 0.53 for holes (root mean square), with the largest misses on wide gaps. Their differences between two substrates under one metal beat predicting none, though for electrons only narrowly without the gaps of over 5 eV, but those between two metals on one substrate didn't: they were 0.44 eV off against 0.38, though 70% of those measured at 0.2 eV or more had the right sign. The works were compared with those of 62 pairs, mostly from liquid drops on ceramics or glass and then raised by 28% (the median by which the solid metals' calculated surface energies exceed their liquids' measured surface tensions), and were 0.76 J/m² too high on average, most of all on nitrides, SiC and diamond, and their differences were worse than predicting none (1.04 against 0.54 J/m²). The dipole is unchecked. Where two metals' barriers were calculated to differ by 0.65 eV or more, the measured difference was typically a third of that, so a ranking of metals is the calculation's, and may not hold in real contacts. The 25 electron barriers that were calculated at 0.6 eV or less, with 1.5 eV or more for holes, were 0.5 eV too low on average. About a fifth of the library was added after this comparison: most of its magnets, ordered alloys and semimetals, every crystal of over 24 atoms, and those with Pr, Nd or a noble gas. Eleven electron barriers with those metals, seven of them Cr's, were then 0.77 eV off, or 0.43 without Cr on BN, which was 2.2 eV too low. Three more were stopped unfinished.", "properties": {"electron barrier": {"bar": "missed, with an error in a change of substrate of 0.63 eV, against a bar of 0.40 and 1.31 for predicting no change", "least_change_taken_as_resolved": "0.65 eV"}, "hole barrier": {"bar": "missed, with an error in a change of substrate of 0.80 eV, against a bar of 0.40 and 1.71 for predicting no change", "least_change_taken_as_resolved": "0.8 eV"}}, "failed": {"a barrier's change between two metals on one substrate": "an error of 0.44 eV, against a bar of 0.40 and 0.38 for predicting no change", "work of separation": "an error in a change of 1.04 J/m², against a bar of 0.45 and 0.54 for predicting no change"}}, "warnings": ["Nothing tests whether the two crystals would react, or whether this interface could be grown. Other faces, endings or oxygen contents can give very different values."], "caution": "Some of these results are doubtful; see the notes after them.", "substrate": {"formula": "PtS", "space_group": "P4_2/mmc", "lattice_lengths_A": [3.476, 3.476, 6.121], "face": "(101)", "cells_in_the_ending": 1, "outer_planes_before_relaxing": "S, Pt₂ at 0.8 Å, S at 1.5 Å", "hse06_gap_eV": 1.57, "r2scan_rvv10_gap_without_spin_orbit_coupling_eV": 0.8, "spin_orbit_coupling_included": true, "bare_ionisation_energy_eV": 6.04, "bare_electron_affinity_eV": 4.47}, "film": {"formula": "Mo", "space_group": "Im-3m", "lattice_lengths_A": [3.149, 3.149, 3.149], "face": "(100)", "cells_in_the_ending": 1, "outer_planes_before_relaxing": "Mo, Mo at 1.6 Å", "note": "The lattice lengths are the unstrained crystal's, and the bare levels the strained film's.", "bare_work_function_eV": 3.9}, "fit": "5 cells of Mo(100) on 2 of PtS(101), with [012] along [010], in 48.9 Å² and 104 atoms; the film is strained by +0.0% and −1.2% in the plane and +0.5% along its normal", "values": {"electron_barrier_eV": 0.86, "hole_barrier_eV": 0.7, "work_of_separation_J_per_m2": 3.3, "shortest_distance_across_A": 2.4, "interface_dipole_eV": -1.44}, "standard_errors": {}, "definitions": {"electron_barrier_eV": "The substrate's conduction edge less the Fermi level.", "hole_barrier_eV": "The Fermi level less the substrate's valence edge.", "work_of_separation_J_per_m2": "The energy to part the interface into two relaxed slabs, with the film still strained.", "shortest_distance_across_A": "The shortest distance between an atom of the substrate and one of the film.", "interface_dipole_eV": "How far joining raises the film's levels against the substrate's, from where a common vacuum level puts them."}, "search": ["the learned potential PET-MAD, with D3's dispersion, relaxed 32 placings, and has a work of separation of 3.63 J/m² for this one", "PtS ends, before relaxing and in one cell of its face, in S, Pt₂ at 0.8 Å, S at 1.5 Å"], "other_endings": [], "bonding": "shortest distance across 2.40 Å (Mo–S, the film's atom first); contacts within 1.17 times their covalent radii and 0.7 Å of both atoms' shortest: Mo–S 14.3 per nm² at 2.40–2.93 Å, Mo–Pt 18.4 per nm² at 2.60–3.26 Å", "structure": {"cell_A": [[6.953, 0.0, 0.0], [0.0, 7.04, 0.0], [0.0, 0.0, 50.4]], "symbols": "S Pt Pt S S Pt Pt S S Pt Pt S S Pt Pt S S Pt Pt S S Pt Pt S S Pt Pt S S Pt Pt S S Pt Pt S S Pt Pt S S Pt Pt S S Pt Pt S S Pt Pt S S Pt Pt S S Pt Pt S S Pt Pt S Mo Mo Mo Mo Mo Mo Mo Mo Mo Mo Mo Mo Mo Mo Mo Mo Mo Mo Mo Mo Mo Mo Mo Mo Mo Mo Mo Mo Mo Mo Mo Mo Mo Mo Mo Mo Mo Mo Mo Mo", "substrate_atoms": 64, "positions_from_the_learned_potential_A": [[6.95, 3.45, 7.7], [1.74, 2.14, 8.49], [0.0, 5.55, 8.5], [0.0, 0.76, 9.15], [0.0, 5.12, 10.71], [1.74, 3.78, 11.42], [0.0, 0.27, 11.42], [0.0, 2.45, 12.18], [0.0, 6.83, 13.69], [1.74, 5.5, 14.44], [0.0, 1.98, 14.44], [0.0, 4.16, 15.2], [0.0, 1.5, 16.71], [1.74, 0.17, 17.47], [0.0, 3.69, 17.47], [0.0, 5.88, 18.22], [0.0, 3.22, 19.73], [1.74, 1.89, 20.49], [0.0, 5.41, 20.49], [0.0, 0.56, 21.24], [0.0, 4.94, 22.76], [1.74, 3.61, 23.51], [0.0, 0.09, 23.51], [0.0, 2.28, 24.27], [6.94, 6.64, 25.79], [1.72, 5.3, 26.56], [6.93, 1.82, 26.55], [0.0, 3.99, 27.39], [6.91, 1.11, 28.73], [1.64, 6.68, 29.29], [0.69, 2.51, 30.42], [6.36, 5.27, 30.75], [3.48, 3.45, 7.7], [5.21, 2.14, 8.49], [3.48, 5.55, 8.5], [3.48, 0.76, 9.15], [3.48, 5.12, 10.71], [5.22, 3.78, 11.42], [3.48, 0.27, 11.42], [3.48, 2.45, 12.18], [3.48, 6.83, 13.69], [5.21, 5.5, 14.44], [3.48, 1.98, 14.44], [3.48, 4.16, 15.2], [3.48, 1.5, 16.71], [5.21, 0.17, 17.47], [3.48, 3.69, 17.47], [3.48, 5.88, 18.22], [3.48, 3.22, 19.73], [5.21, 1.89, 20.49], [3.48, 5.41, 20.49], [3.48, 0.56, 21.24], [3.48, 4.94, 22.76], [5.21, 3.61, 23.51], [3.48, 0.09, 23.51], [3.48, 2.28, 24.27], [3.48, 6.59, 25.75], [5.22, 5.29, 26.56], [3.48, 1.74, 26.48], [3.47, 3.91, 27.25], [3.45, 1.08, 28.65], [5.16, 6.75, 29.37], [3.38, 3.14, 29.58], [3.28, 5.34, 30.02], [2.17, 6.78, 42.7], [2.86, 1.85, 41.34], [2.17, 6.78, 39.67], [2.86, 1.85, 38.13], [2.16, 6.78, 36.53], [2.85, 1.84, 34.99], [2.15, 6.8, 33.37], [2.92, 1.94, 31.91], [3.56, 3.96, 42.7], [4.25, 6.07, 41.34], [3.56, 3.96, 39.67], [4.25, 6.07, 38.13], [3.55, 3.96, 36.53], [4.26, 6.09, 35.02], [3.55, 3.94, 33.4], [4.29, 6.1, 32.0], [6.34, 5.37, 42.7], [0.08, 0.44, 41.34], [6.34, 5.37, 39.67], [0.08, 0.44, 38.13], [6.34, 5.36, 36.52], [0.08, 0.46, 34.96], [6.34, 5.32, 33.4], [0.09, 0.35, 31.81], [0.78, 2.55, 42.7], [1.47, 4.66, 41.34], [0.78, 2.55, 39.67], [1.47, 4.66, 38.13], [0.77, 2.55, 36.51], [1.47, 4.65, 34.93], [0.79, 2.57, 33.3], [1.57, 4.84, 31.69], [4.95, 1.15, 42.7], [5.64, 3.26, 41.34], [4.95, 1.15, 39.67], [5.64, 3.26, 38.13], [4.95, 1.14, 36.53], [5.65, 3.25, 34.97], [4.97, 1.16, 33.38], [5.52, 3.28, 31.82]], "relaxed_positions_A": [[6.95, 3.45, 7.7], [1.74, 2.14, 8.49], [0.0, 5.55, 8.5], [0.0, 0.76, 9.15], [0.0, 5.12, 10.71], [1.74, 3.78, 11.42], [0.0, 0.27, 11.42], [0.0, 2.45, 12.18], [0.0, 6.83, 13.69], [1.74, 5.5, 14.44], [0.0, 1.98, 14.44], [0.0, 4.16, 15.2], [0.0, 1.5, 16.71], [1.74, 0.17, 17.47], [0.0, 3.69, 17.47], [0.0, 5.88, 18.22], [0.0, 3.22, 19.73], [1.74, 1.89, 20.49], [0.0, 5.41, 20.49], [0.0, 0.56, 21.24], [0.0, 4.94, 22.76], [1.74, 3.61, 23.51], [0.0, 0.09, 23.51], [0.0, 2.28, 24.27], [6.9, 6.65, 25.78], [1.67, 5.28, 26.52], [6.9, 1.81, 26.57], [-0.06, 3.99, 27.39], [6.8, 1.12, 28.76], [1.52, 6.64, 29.33], [0.71, 2.46, 30.48], [6.51, 5.43, 30.51], [3.48, 3.45, 7.7], [5.21, 2.14, 8.49], [3.48, 5.55, 8.5], [3.48, 0.76, 9.15], [3.48, 5.12, 10.71], [5.22, 3.78, 11.42], [3.48, 0.27, 11.42], [3.48, 2.45, 12.18], [3.48, 6.83, 13.69], [5.21, 5.5, 14.44], [3.48, 1.98, 14.44], [3.48, 4.16, 15.2], [3.48, 1.5, 16.71], [5.21, 0.17, 17.47], [3.48, 3.69, 17.47], [3.48, 5.88, 18.22], [3.48, 3.22, 19.73], [5.21, 1.89, 20.49], [3.48, 5.41, 20.49], [3.48, 0.56, 21.24], [3.48, 4.94, 22.76], [5.21, 3.61, 23.51], [3.48, 0.09, 23.51], [3.48, 2.28, 24.27], [3.42, 6.61, 25.75], [5.17, 5.29, 26.52], [3.39, 1.75, 26.5], [3.42, 3.93, 27.25], [3.28, 1.11, 28.68], [5.0, 6.72, 29.25], [3.35, 3.19, 29.64], [3.28, 5.38, 30.1], [2.33, 6.8, 42.73], [3.02, 1.87, 41.36], [2.32, 6.8, 39.69], [3.02, 1.87, 38.15], [2.32, 6.8, 36.54], [3.02, 1.88, 35.01], [2.32, 6.81, 33.41], [3.06, 1.87, 31.91], [3.72, 3.99, 42.73], [4.41, 6.1, 41.36], [3.71, 3.99, 39.69], [4.41, 6.1, 38.15], [3.71, 3.98, 36.54], [4.41, 6.1, 35.04], [3.71, 3.97, 33.41], [4.52, 6.18, 32.0], [6.5, 5.39, 42.73], [0.24, 0.47, 41.36], [6.49, 5.39, 39.69], [0.24, 0.46, 38.15], [6.49, 5.38, 36.54], [0.25, 0.47, 35.02], [6.5, 5.35, 33.44], [0.31, 0.28, 31.9], [0.94, 2.58, 42.73], [1.63, 4.69, 41.36], [0.93, 2.58, 39.69], [1.63, 4.69, 38.15], [0.93, 2.57, 36.52], [1.64, 4.67, 35.0], [0.95, 2.59, 33.33], [1.67, 4.72, 31.86], [5.11, 1.17, 42.73], [5.8, 3.28, 41.36], [5.1, 1.17, 39.69], [5.8, 3.28, 38.15], [5.11, 1.17, 36.53], [5.8, 3.27, 35.01], [5.12, 1.2, 33.39], [5.7, 3.42, 31.89]], "largest_force_eV_per_A": 0.036}, "notes_on_the_results": {"known_limit": "The crystals have begun to react or mix, which the values include, where atoms have lost at least half of their shortest bonds to their own crystal and are bonded to the other: 1 Pt of PtS (from S to Mo). Against measurements of liquid metals on crystals with a gap, this method's works of separation did worse than predicting no change. They are those of ideal, clean faces, and can be many times the measured ones, above all on diamond, SiC and nitrides.", "warnings": ["The joined cell has rearranged, moving an atom of Pt in PtS by 1.6 Å, and another search could end elsewhere."]}, "run_times": ["structure search with the learned potential PET-MAD and D3 (104 atoms): 147 s on 16 vCPUs (AMD EPYC).", "r²SCAN+rVV10 potentials and edges of a bulk crystal in our DFT code (4 atoms): 8 s on 16 vCPUs (Intel Xeon).", "HSE06 band edges of a bulk crystal in our DFT code (4 atoms): 8 s on 16 vCPUs (Intel Xeon).", "r²SCAN+rVV10 relaxation of a slab in our DFT code, 3 runs (40 to 104 atoms): 33 to 451 s each on 16 vCPUs (AMD EPYC, Intel Xeon).", "r²SCAN+rVV10 single point of a slab in our DFT code (104 atoms): 414 s on 60 vCPUs (AMD EPYC).", "r²SCAN+rVV10 single point of a slab in our DFT code, 2 runs (40 to 64 atoms): 24 to 61 s each on 16 vCPUs (AMD EPYC)."]}